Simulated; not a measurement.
{"reaction": "Nb((CH3)3CN)(N(CH3)2)3 + HI → Nb((CH3)3CNH)(N(CH3)2)3I", "what": "Addition in the gas: the H–I bond of HI adds across Nb=(CH3)3CN, with I going to Nb.", "abbreviations": {"(CH3)3CN": "tert-butylimido, bound by N"}, "about": "One reaction of two uncharged molecules in the gas. The first is a precursor for atomic layer or chemical vapour deposition, a fragment of one or the product of its earlier exchanges, and the other a co-reactant, etchant, by-product or radical that it may meet. Such reactions run where doses overlap, and are only analogues of those on a surface. The reaction was listed by rule, so the same pair may react faster in another way, and its molecules may never have been made. Each is taken as a monomer, though some, such as BH3 and many of Al's, dimerise. Formulas show which atoms are joined, and no multiple bonds.", "method": {"program": "PySCF 2.15.1, in Gaussian basis sets with density fitting. Elements beyond Kr have scalar-relativistic core potentials, and lighter ones no relativity.", "search": "The learned potential OrbMol-v2 searched each molecule's shapes, conformers and spins. It sought the path from random guesses with the bonds half made, and by drawing the free molecules together, and followed each saddle down on both sides. Isomers of one complex are taken to interconvert freely.", "structures": "The lowest few forms of each molecule and the lowest path's saddles were relaxed in ωB97X-D3(BJ), in def2-TZVP with def2-SVP on C and H. So were that path's intermediates, and the reactants' complex and the deepest one where the potential binds them by over 34 kJ/mol, in one whole spin. That functional also gave the harmonic vibrations (by finite differences), the dipoles, the Mayer bond orders and the Hirshfeld charges, whose free atoms are spherical, spin-restricted Hartree–Fock ones.", "energies": "Single points on those structures in def2-TZVPD, with no counterpoise correction. ωB97M-V is the main method, and each molecule has the spin that is lowest in it. Open shells are unrestricted, and so is a singlet saddle, pair's complex or molecule with a partly filled d shell, where ωB97X-D3(BJ) finds that lower. Those states were tested for stability only in that functional, from which the others start. The d⁰ molecules of Cr, Ru and Os were tested too, unless a doubt says otherwise, but are taken as open shells only where all four functionals prefer that by 8 kJ/mol or more, since exact exchange favours it. Other singlet molecules are restricted and untested. r²SCAN has no exact exchange, and usually puts barriers too low. Spin–orbit coupling is left out, but for the levels of free O, OH and halogen atoms, which are from separate first-order PBE0 runs in our DFT code.", "thermal_terms": "Ideal gases at 1 bar, of rigid rotors with unscaled harmonic vibrations, each in one conformer. The entropy of modes under about 100 cm⁻¹ is damped by Grimme's formula. All the methods share these terms.", "rates": "Transition-state theory from the free reactants over each saddle, with Eckart's tunnelling. That is in series with their meeting, as hard spheres 5 Å across, and with the products' parting, by detailed balance with such a meeting (or for a single product, with its falling apart at kT/h). They're forward rates, in the limit of high pressure, with any complex in a steady state. An error of 10 kJ/mol changes one eightfold at 300 °C. The shared entropies' error can be tenfold too, and isn't in the spread."}, "known_errors": ["Against measurements on small molecules, ωB97M-V missed three of our five marks. Its reaction enthalpies are off by 7 kJ/mol on average (8%) in 27 cases with no transition metal, which passed, and by 20 (24%) in 14 with one, which missed. Its 16 rates of abstraction are off threefold on average, which passed. Its 12 other rates are off twentyfold, and their changes between like cases by 106%, which missed. The worst are its only two of transition metals: Ti(NMe2)4 with NH3 is ten million times too slow, for no known reason, and Fe(CO)4 with H2, which changes spin, 20,000 times too fast. Its 20 activation energies are off by 7 kJ/mol (42%), which missed. In that order CCSD(T), which lacks that Ti case, is off by 6%, 16%, elevenfold, eightfold and 21%. Four more cases have no calculated rate. Nearly all the rates are of silanes and germanes, and none is of Mo, W, Ru, Rh or Ir, nor of an exchange between centres, a silylation, an addition to an oxo or a transfer of O.", "In 47 random cases with a rate, most of them small, a separate search from other random starts gave one over ten times higher in 1 (2%), by 300,000 times, and over ten times lower in 2.", "DFT refines only the potential's lowest saddle for a stage, unless that fails. "], "molecules": {"Nb((CH3)3CN)(N(CH3)2)3": {"spin": "singlet", "charges_e": ["Nb +0.78"], "dipole_D": 0.88, "symmetry_number": 3}, "HI": {"spin": "singlet", "reacting_bonds": ["H–I 1.61 Å, order 0.99"], "dipole_D": 0.51, "symmetry_number": 1}, "Nb((CH3)3CNH)(N(CH3)2)3I": {"spin": "singlet", "reacting_bonds": ["Nb–I 2.88 Å, order 0.99", "H–N 1.01 Å, order 0.91"], "charges_e": ["Nb +0.80"], "dipole_D": 5.86, "symmetry_number": 1}}, "the_parted_bond_in_the_product": "H–I 2.80 Å, order 0.00", "reaction_enthalpy_at_298_K_kJ_mol": {"ωB97M-V": -124.6, "PW6B95-D3(BJ)": -125.8, "PBE0-D3(BJ)": -131.5, "r²SCAN-D4": -130.6, "range": "6.9 kJ/mol, 5% of their mean size", "signs": "agree"}, "of_which_zero_point_kJ_mol": 21.5, "reaction_entropy_at_298_K_J_mol_K": -150.3, "ωB97M-V_reaction_free_energy_at_1_bar_kJ_mol": {"100 °C": -68.3, "200 °C": -53.1, "300 °C": -37.9, "400 °C": -22.9}, "paths": [{"whole_spin": "singlet", "tries": 88, "path": "The lowest found. A lower one may exist.", "stages": [{"no_barrier": "On the potential the free reactants can fall together into the product with no barrier. ωB97X-D3(BJ) single points at 20 places on that approach, from +9 to -160 kJ/mol over those molecules in their lowest spins, show none over 4 kJ/mol, though one between two of them wouldn't show, and that functional and basis tend to bind more than ωB97M-V does."}]}], "rates": {"no_saddle": "The methods enter only by the reaction's free energy, so their agreement says nothing of the rate's error.", "°C": [100, 200, 300, 400], "log10_rate_constant_cm3_per_molecule_and_s": {"hard spheres": [-9.6, -9.6, -9.5, -9.5]}, "ωB97M-V_log10_chance_per_collision": [0.0, 0.0, 0.0, 0.0], "ωB97M-V_limited_at_300_°C_by": "the reactants' meeting, so this is only a ceiling, and the need to line up can make the real rate far lower"}, "doubts": ["A single product has to lose its energy in collisions, so at a reactor's low pressure the rate can be far lower, or the product may fall apart in another way."], "run_times": ["search over shapes, conformers and spins, with the learned potential OrbMol-v2, 2 runs (42 to 44 atoms): 233 to 248 s each on 16 vCPUs (AMD EPYC).", "ωB97X-D3(BJ) relaxations and vibrations, and single points in four functionals, in PySCF, 2 runs (42 to 44 atoms): 8,097 to 10,988 s each on 32 vCPUs (AMD EPYC, Intel Xeon).", "search over shapes, conformers and spins, with the learned potential OrbMol-v2 (2 atoms): 7 s on 4 vCPUs (Intel Xeon).", "ωB97X-D3(BJ) relaxations and vibrations, and single points in four functionals, in PySCF (2 atoms): 11 s on 4 vCPUs (AMD EPYC).", "search for a reaction's path, with the learned potential OrbMol-v2 (44 atoms): 2,804 s on 16 vCPUs (AMD EPYC).", "ωB97X-D3(BJ) single points along a path, in PySCF (44 atoms): 1,252 s on 32 vCPUs (AMD EPYC)."]}